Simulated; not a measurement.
{"formula": "LiBa2OsN4", "space_group": "P2_1/m", "property": "orbital make-up of the electronic states", "method": {"name": "r²SCAN, with Löwdin's projections of the states", "program": "our DFT code", "known_error": "In our tests on 61 crystals, our DFT code and VASP agreed within 0.05 eV on a centre and 1 point on a share nine times in ten, but another choice of orbitals often changes a share by 10 to 60% of itself, and typically moves a centre by 0.1 eV, or by 0.3 for an early metal's d and 0.7 for a metal's p."}, "notes": ["Our DFT code projects the states on free atoms' orbitals, made orthogonal by Löwdin's method, and our own script averages over energy, so counts and shares are approximate.", "A shell's centre is the mean energy of the middle 80% of its filled states, over all its element's atoms, and its marks are the means around their 10% and 90% points. Its count includes its share of the bonds, so a formally empty shell has one too.", "What a shell has below the lowest energy that is counted, as in the 2s bands of N, O and F, is left out, so its count can be short.", "Energies are from the Fermi level, and states are counted down to −12 eV, or −17 for Ba 5p. A shell may have gaps between its marks, so its centre is a mean and needn't be a level. Weight in a distant band can pull a mark far out, and the centre too.", "Densities of states are of both spins, and are converged to about 5%, except beside narrow peaks and in dips. Those at the Fermi level are averaged over about 0.1 eV, so beside a steep edge they take in its tail.", "The rest of the states lies in shells that aren't named, such as most elements' outer s, or in no orbital, as between the atoms. Most metals' empty p shells aren't projected on, so their neighbours' counts and shares take in part of that weight.", "The empty d shell of Ba is projected on for the shares, and not for the counts.", "The d shell of Ba is wide enough to take in part of the neighbours' states, so its weight at the Fermi level can be too high.", "These states are calculated without spin–orbit coupling, which would split Ba 5p and Os 5d."], "caution": "The crystal's structure or ground state is in some doubt; see the notes after the results.", "structure": {"cell": {"a": 6.547, "b": 5.96, "c": 7.501, "beta": 109.95}, "sites": [["Li", "2e", 0.1484, 0.25, 0.3625], ["Ba", "2e", 0.6912, 0.25, 0.4196], ["Ba", "2e", 0.7655, 0.25, 0.9419], ["Os", "2e", 0.212, 0.25, 0.7901], ["N", "2e", 0.3751, 0.25, 0.037], ["N", "2e", 0.378, 0.25, 0.6337], ["N", "4f", 0.0365, 0.0053, 0.7374]], "relaxed_in": "r²SCAN", "starting_structure": "a guess, made by putting other elements into another crystal's structure, and relaxing or resizing it with learned potentials"}, "values": {"filled_shells": {"Ba 5p": {"electrons_per_atom": 5.9, "centre_eV": -13.87, "lower_mark_eV": -14.7, "upper_mark_eV": -13.0}, "Os 5d": {"electrons_per_atom": 5.1, "centre_eV": -6.71, "lower_mark_eV": -7.1, "upper_mark_eV": -4.5}, "N 2p": {"electrons_per_atom": 4.2, "centre_eV": -4.35, "lower_mark_eV": -6.8, "upper_mark_eV": -2.7}}, "states_at_the_fermi_level_per_eV_per_atom": 0.3, "mean_states_per_eV_per_atom_in_ranges_from_the_fermi_level": {"−1.5 to 0 eV": 0.083, "−0.3 to 0 eV": 0.32, "0 to 0.3 eV": 0.42, "0 to 1.5 eV": 0.4}, "shares_at_the_fermi_level_percent": {"N 2p": 39, "Os 5d": 34, "Ba 5d": 17, "the rest": 9}, "states_at_the_fermi_level_per_eV_per_atom_of_its_element": {"Ba 5d": 0.21, "Os 5d": 0.83, "N 2p": 0.24}}, "ground_state": {"method": "r²SCAN", "program": "our DFT code", "energy_above_hull_meV_per_atom": 0, "magnetic_order": "antiferromagnetic"}, "notes_on_the_results": {"notes": ["Within 1.5 eV of the Fermi level the density of states, per eV and atom and averaged over about 0.1 eV, is highest (0.72) at +0.35 eV. It stays above half of that from +0.12 to +0.72 eV. Unaveraged, it is under 0.002, as in a gap or a very light band, from about −2.47 to −0.77 eV.", "The remaining notes are on the crystal's structure and ground state.", "Only some starts reach its moments, and DFT often gives such a metal moments that the real one lacks, so this one's may not be real."]}, "run_times": {"this_property": ["Our DFT code, r²SCAN single point with density of states, 2 runs (32 atoms, 90 k-points, 594-point k-mesh for the density of states, spin-polarised): 2.5 to 2.8 min each on 16 vCPUs (AMD EPYC).", "Of these, the runs added for the analysis of the shells (methods run: r²SCAN) used 39 vCPU-minutes.", "Of these, the runs added for the analysis of the Fermi level (methods run: r²SCAN) used 45 vCPU-minutes.", "A calculation may also rest on runs that weren't added for it."]}}